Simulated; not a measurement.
{"material": "P6₃/mmc PtSb(10-10) on Fm-3m Na₂O(111)", "family": "metals on semiconductors and insulators", "design": {"substrate": "Na2O", "film": "PtSb", "fit": 1}, "method": "One abrupt interface between two stoichiometric slabs in vacuum, at 0 K, with the film strained to the substrate. Indices are on the axes of each space group's standard setting. Each crystal was relaxed beforehand in r²SCAN+rVV10 in VASP. The learned potential PET-MAD ranked its faces and endings, and with D3 chose the arrangement, and but for magnetic metals and some other magnets set the film's thinning and inner displacements and each slab's far face, which DFT holds as they are. r²SCAN+rVV10 in our DFT code (PAW, 480 eV, dipole correction) relaxed up to 6 Å on each side of the interface, and the same atoms of each slab alone, for up to three pairs of endings. The values are those of the pair with the highest work of separation less the cost of its two cuts, which is the potential's less what the bare slabs gain in DFT. Band edges are those of the unstrained bulk crystals in HSE06, plus any spin–orbit shift from r²SCAN in VASP, lined up by the atoms' potentials in each slab's middle, and followed to the interface along any field there.", "check_against_measurements": {"summary": "The barriers were compared with published measurements on 249 pairs, whatever face was measured and with a pair's two barriers related by its measured gap, and were 0.45 eV off for electrons and 0.53 for holes (root mean square), with the largest misses on wide gaps. Their differences between two substrates under one metal beat predicting none, though for electrons only narrowly without the gaps of over 5 eV, but those between two metals on one substrate didn't: they were 0.44 eV off against 0.38, though 70% of those measured at 0.2 eV or more had the right sign. The works were compared with those of 62 pairs, mostly from liquid drops on ceramics or glass and then raised by 28% (the median by which the solid metals' calculated surface energies exceed their liquids' measured surface tensions), and were 0.76 J/m² too high on average, most of all on nitrides, SiC and diamond, and their differences were worse than predicting none (1.04 against 0.54 J/m²). The dipole is unchecked. Where two metals' barriers were calculated to differ by 0.65 eV or more, the measured difference was typically a third of that, so a ranking of metals is the calculation's, and may not hold in real contacts. The 25 electron barriers that were calculated at 0.6 eV or less, with 1.5 eV or more for holes, were 0.5 eV too low on average. About a fifth of the library was added after this comparison: most of its magnets, ordered alloys and semimetals, every crystal of over 24 atoms, and those with Pr, Nd or a noble gas. Eleven electron barriers with those metals, seven of them Cr's, were then 0.77 eV off, or 0.43 without Cr on BN, which was 2.2 eV too low. Three more were stopped unfinished.", "properties": {"electron barrier": {"bar": "missed, with an error in a change of substrate of 0.63 eV, against a bar of 0.40 and 1.31 for predicting no change", "least_change_taken_as_resolved": "0.65 eV"}, "hole barrier": {"bar": "missed, with an error in a change of substrate of 0.80 eV, against a bar of 0.40 and 1.71 for predicting no change", "least_change_taken_as_resolved": "0.8 eV"}}, "failed": {"a barrier's change between two metals on one substrate": "an error of 0.44 eV, against a bar of 0.40 and 0.38 for predicting no change", "work of separation": "an error in a change of 1.04 J/m², against a bar of 0.45 and 0.54 for predicting no change"}}, "known_limit": "Against measurements of liquid metals on crystals with a gap, this method's works of separation did worse than predicting no change. They are those of ideal, clean faces, and can be many times the measured ones, above all on diamond, SiC and nitrides. Our DFT code often warns that a k-mesh, which is shifted off Γ, lacks the crystal's symmetry. For 107 bulk crystals with that warning, the HSE06 gaps were within 0.1 eV of VASP's. Its effect on the slabs is untested.", "warnings": ["Nothing tests how far the two crystals would react in time, or whether this interface could be grown. Other faces, endings or oxygen contents can give very different values."], "substrate": {"formula": "Na2O", "space_group": "Fm-3m", "lattice_lengths_A": [5.461, 5.461, 5.461], "face": "(111)", "cells_in_the_ending": 1, "outer_planes_before_relaxing": "Na, O at 0.8 Å, Na at 1.6 Å", "on_the_relaxed_bare_face": "each element's outermost atom lies at a depth of 0.0 Å for Na and 0.8 Å for O", "hse06_gap_eV": 3.59, "r2scan_rvv10_gap_without_spin_orbit_coupling_eV": 2.64, "spin_orbit_coupling_included": false, "bare_ionisation_energy_eV": 3.94, "bare_electron_affinity_eV": 0.34}, "film": {"formula": "PtSb", "space_group": "P6_3/mmc", "lattice_lengths_A": [4.16, 4.16, 5.52], "face": "(10-10)", "cells_in_the_ending": 1, "outer_planes_before_relaxing": "Sb, Pt₂ at 1.2 Å, Sb at 2.4 Å", "on_the_relaxed_bare_face": "each element's outermost atom lies at a depth of 0.0 Å for Sb and 1.2 Å for Pt", "note": "The lattice lengths are the unstrained crystal's, and the bare levels the strained film's.", "bare_work_function_eV": 4.63}, "fit": "4 cells of PtSb(10-10) on 7 of Na₂O(111), with [1-21-3] along [1-21], in 90.4 Å² and 190 atoms; the film is strained by +2.0% and −3.5% in the plane and +0.9% along its normal", "values": {"electron_barrier_eV": 2.08, "hole_barrier_eV": 1.51, "work_of_separation_J_per_m2": 0.55, "shortest_distance_across_A": 2.01, "interface_dipole_eV": 2.21}, "standard_errors": {}, "definitions": {"electron_barrier_eV": "The substrate's conduction edge less the Fermi level.", "hole_barrier_eV": "The Fermi level less the substrate's valence edge.", "work_of_separation_J_per_m2": "The energy to part the interface into two relaxed slabs, with the film still strained.", "shortest_distance_across_A": "The shortest distance between an atom of the substrate and one of the film.", "interface_dipole_eV": "How far joining raises the film's levels against the substrate's, from where a common vacuum level puts them."}, "search": ["the learned potential PET-MAD, with D3's dispersion, relaxed 32 placings, and has a work of separation of 0.76 J/m² for this one", "Na₂O ends, before relaxing and in one cell of its face, in Na, O at 0.8 Å, Na at 1.6 Å", "PtSb ends, before relaxing and in one cell of its face, in Sb, Pt₂ at 1.2 Å, Sb at 2.4 Å"], "other_endings": [], "bonding": "shortest distance across 2.01 Å (Sb–O, the film's atom first); contacts within 1.17 times their covalent radii and 0.7 Å of both atoms' shortest: Sb–O 1.1 per nm² at 2.01 Å, Sb–Na 6.6 per nm² at 2.89–3.53 Å, Pt–Na 6.6 per nm² at 3.10–3.51 Å", "structure": {"cell_A": [[0.0, 6.688, 0.0], [-13.515, -3.344, 0.0], [0.0, 0.0, 46.08]], "symbols": "Na O Na Na O Na Na O Na Na O Na Na O Na Na O Na Na O Na Na O Na Na O Na Na O Na Na O Na Na O Na Na O Na Na O Na Na O Na Na O Na Na O Na Na O Na Na O Na Na O Na Na O Na Na O Na Na O Na Na O Na Na O Na Na O Na Na O Na Na O Na Na O Na Na O Na Na O Na Na O Na Na O Na Na O Na Na O Na Na O Na Na O Na Na O Na Na O Na Na O Na Na O Na Na O Na Sb Pt Pt Sb Sb Pt Pt Sb Sb Pt Pt Sb Sb Pt Pt Sb Sb Pt Pt Sb Sb Pt Pt Sb Sb Pt Pt Sb Sb Pt Pt Sb Sb Pt Pt Sb Sb Pt Pt Sb Sb Pt Pt Sb Sb Pt Pt Sb Sb Pt Pt Sb Sb Pt Pt Sb Sb Pt Pt Sb Sb Pt Pt Sb", "substrate_atoms": 126, "positions_from_the_learned_potential_A": [[-11.58, -0.01, 6.62], [-9.65, 1.11, 7.44], [-11.58, 2.23, 8.25], [-9.65, 1.11, 9.83], [-11.58, 2.23, 10.61], [-11.58, -0.0, 11.39], [-11.58, 2.23, 12.97], [-11.58, -0.0, 13.76], [-9.65, 1.11, 14.55], [-11.58, -0.0, 16.12], [-9.65, 1.11, 16.91], [-11.58, 2.23, 17.7], [-9.7, 1.14, 19.28], [-11.56, 2.25, 20.06], [-11.53, 0.03, 20.9], [-11.63, 2.3, 22.53], [-11.6, 0.01, 23.2], [-9.9, 1.16, 24.21], [-7.72, -0.01, 6.62], [-5.79, 1.11, 7.44], [-7.72, 2.23, 8.25], [-5.79, 1.11, 9.83], [-7.72, 2.23, 10.61], [-7.72, 0.0, 11.39], [-7.72, 2.23, 12.97], [-7.72, 0.0, 13.76], [-5.79, 1.11, 14.55], [-7.72, 0.0, 16.12], [-5.79, 1.11, 16.91], [-7.72, 2.23, 17.7], [-5.76, 1.16, 19.28], [-7.71, 2.19, 20.11], [-7.73, -0.02, 20.59], [-7.63, 2.17, 22.56], [-7.81, -0.09, 24.26], [-5.15, 1.39, 24.62], [-9.65, 3.34, 6.62], [-7.72, 4.46, 7.44], [-9.65, -1.12, 8.25], [-7.72, 4.46, 9.83], [-9.65, -1.12, 10.61], [-9.65, 3.34, 11.39], [-9.65, -1.11, 12.97], [-9.65, 3.34, 13.76], [-7.72, 4.46, 14.55], [-9.65, 3.34, 16.12], [-7.72, 4.46, 16.91], [-9.65, -1.11, 17.7], [-7.74, 4.39, 19.28], [-9.62, -1.12, 20.12], [-9.63, 3.31, 20.92], [-9.71, -1.27, 22.7], [-9.55, 3.22, 23.22], [-7.79, 3.87, 24.61], [-3.86, -0.01, 6.62], [-1.93, 1.11, 7.44], [-3.86, 2.23, 8.25], [-1.93, 1.11, 9.83], [-3.86, 2.23, 10.61], [-3.86, 0.0, 11.39], [-3.86, 2.23, 12.97], [-3.86, 0.0, 13.76], [-1.93, 1.11, 14.55], [-3.86, 0.0, 16.12], [-1.93, 1.11, 16.91], [-3.86, 2.23, 17.7], [-1.95, 1.1, 19.28], [-3.89, 2.25, 20.03], [-3.94, -0.06, 20.87], [-3.91, 2.2, 22.33], [-3.91, 0.04, 23.13], [-1.97, 1.11, 23.79], [-5.79, 3.34, 6.62], [-3.86, 4.46, 7.44], [-5.79, -1.12, 8.25], [-3.86, 4.46, 9.83], [-5.79, -1.12, 10.61], [-5.79, 3.34, 11.39], [-5.79, -1.11, 12.97], [-5.79, 3.34, 13.76], [-3.86, 4.46, 14.55], [-5.79, 3.34, 16.12], [-3.86, 4.46, 16.91], [-5.79, -1.11, 17.7], [-3.89, 4.46, 19.26], [-5.85, -1.11, 20.06], [-5.82, 3.43, 20.92], [-5.96, -1.05, 22.91], [-5.79, 3.32, 23.26], [-3.73, 4.5, 23.72], [-13.51, 3.34, 6.62], [-11.58, -2.23, 7.44], [-13.51, -1.12, 8.25], [-11.58, -2.23, 9.83], [-13.51, -1.12, 10.61], [0.0, 0.0, 11.39], [0.0, 2.23, 12.97], [0.0, 0.0, 13.76], [-11.58, -2.23, 14.55], [0.0, 0.0, 16.12], [-11.58, -2.23, 16.91], [0.0, 2.23, 17.7], [-11.55, -2.21, 19.29], [-13.49, -1.1, 20.01], [-13.48, -3.31, 20.8], [-0.0, 2.31, 22.36], [-0.03, 0.06, 23.11], [-11.93, -2.0, 24.31], [-1.93, 3.34, 6.62], [-13.51, 1.11, 7.44], [-1.92, 5.57, 8.25], [-0.0, 4.46, 9.83], [-1.93, 5.57, 10.61], [-1.93, 3.34, 11.39], [-1.93, 5.57, 12.97], [-1.93, 3.34, 13.76], [-0.0, 4.46, 14.55], [-1.93, 3.34, 16.12], [0.0, 4.46, 16.91], [-1.93, 5.57, 17.7], [-13.49, 1.12, 19.28], [-1.95, 5.58, 20.01], [-1.94, 3.34, 20.75], [-1.84, 5.57, 22.31], [-1.94, 3.36, 23.02], [-0.13, 4.5, 24.25], [-7.86, 3.41, 39.46], [-10.42, 3.64, 38.25], [-8.69, -1.0, 38.25], [-9.55, 1.32, 37.18], [-9.55, -2.02, 35.9], [-12.09, -1.81, 34.72], [-10.39, 0.28, 34.72], [-7.86, 0.07, 33.52], [-7.86, 3.42, 32.32], [-10.37, 3.62, 31.09], [-8.71, -0.98, 31.11], [-9.54, 1.31, 29.88], [-9.54, -2.07, 28.64], [-8.71, 2.35, 27.41], [-7.04, 4.46, 27.52], [-7.82, 0.04, 26.27], [-1.11, 5.08, 39.46], [-3.66, 5.31, 38.25], [-1.93, 0.67, 38.25], [-2.8, 2.99, 37.18], [-2.79, -0.35, 35.9], [-5.33, -0.14, 34.72], [-3.64, 1.95, 34.72], [-1.1, 1.74, 33.52], [-1.1, 5.09, 32.32], [-3.66, 5.31, 31.11], [-1.95, 0.69, 31.13], [-2.8, 3.0, 29.99], [-2.84, -0.34, 28.68], [-1.93, 4.04, 27.67], [-0.29, 6.13, 27.66], [-1.07, 1.77, 26.53], [-11.24, -0.77, 39.46], [-0.28, 2.8, 38.25], [-12.07, 1.51, 38.25], [-12.93, -2.86, 37.18], [-12.93, 0.49, 35.9], [-1.95, 4.04, 34.72], [-0.26, 6.13, 34.72], [-11.24, 2.58, 33.52], [-11.24, -0.76, 32.32], [-0.26, 2.79, 31.14], [-12.06, 1.52, 31.12], [-12.93, -2.86, 29.99], [-12.88, 0.48, 28.68], [-12.06, -1.84, 27.63], [-10.4, 0.25, 27.5], [-11.32, 2.56, 26.46], [-4.48, 0.9, 39.46], [-7.04, 1.13, 38.25], [-5.31, 3.18, 38.25], [-6.17, -1.19, 37.18], [-6.17, 2.16, 35.9], [-8.71, 2.37, 34.72], [-7.02, 4.46, 34.72], [-4.48, 4.25, 33.52], [-4.48, 0.91, 32.32], [-7.04, 1.12, 31.1], [-5.34, 3.2, 31.11], [-6.18, -1.17, 29.93], [-6.2, 2.19, 28.66], [-5.35, -0.1, 27.52], [-3.68, 1.98, 27.63], [-4.49, 4.26, 26.5]], "relaxed_positions_A": [[-11.58, -0.01, 6.62], [-9.65, 1.11, 7.44], [-11.58, 2.23, 8.25], [-9.65, 1.11, 9.83], [-11.58, 2.23, 10.61], [-11.58, 0.0, 11.39], [-11.58, 2.23, 12.97], [-11.58, 0.0, 13.76], [-9.65, 1.11, 14.55], [-11.58, 0.0, 16.12], [-9.65, 1.11, 16.91], [-11.58, 2.23, 17.7], [-9.69, 1.13, 19.29], [-11.56, 2.24, 20.06], [-11.54, 0.02, 20.9], [-11.63, 2.28, 22.51], [-11.6, 0.0, 23.2], [-9.92, 1.15, 24.21], [-7.72, -0.01, 6.62], [-5.79, 1.11, 7.44], [-7.72, 2.23, 8.25], [-5.79, 1.11, 9.83], [-7.72, 2.23, 10.61], [-7.72, 0.0, 11.39], [-7.72, 2.23, 12.97], [-7.72, 0.0, 13.76], [-5.79, 1.11, 14.55], [-7.72, 0.0, 16.12], [-5.79, 1.11, 16.91], [-7.72, 2.23, 17.7], [-5.76, 1.16, 19.29], [-7.71, 2.19, 20.13], [-7.72, -0.03, 20.66], [-7.63, 2.2, 22.57], [-7.81, -0.09, 24.27], [-5.16, 1.38, 24.63], [-9.65, 3.34, 6.62], [-7.72, 4.46, 7.44], [-9.65, -1.12, 8.25], [-7.72, 4.46, 9.83], [-9.65, -1.12, 10.61], [-9.65, 3.34, 11.39], [-9.65, -1.11, 12.97], [-9.65, 3.34, 13.76], [-7.72, 4.46, 14.55], [-9.65, 3.34, 16.12], [-7.72, 4.46, 16.91], [-9.65, -1.11, 17.7], [-7.73, 4.39, 19.29], [-9.62, -1.13, 20.13], [-9.64, 3.3, 20.93], [-9.71, -1.26, 22.68], [-9.58, 3.22, 23.24], [-7.81, 3.89, 24.63], [-3.86, -0.01, 6.62], [-1.93, 1.11, 7.44], [-3.86, 2.23, 8.25], [-1.93, 1.11, 9.83], [-3.86, 2.23, 10.61], [-3.86, 0.0, 11.39], [-3.86, 2.23, 12.97], [-3.86, 0.0, 13.76], [-1.93, 1.11, 14.55], [-3.86, 0.0, 16.12], [-1.93, 1.11, 16.91], [-3.86, 2.23, 17.7], [-1.95, 1.1, 19.28], [-3.89, 2.24, 20.04], [-3.95, -0.06, 20.88], [-3.9, 2.21, 22.35], [-3.9, 0.03, 23.16], [-1.96, 1.09, 23.84], [-5.79, 3.34, 6.62], [-3.86, 4.46, 7.44], [-5.79, -1.12, 8.25], [-3.86, 4.46, 9.83], [-5.79, -1.12, 10.61], [-5.79, 3.34, 11.39], [-5.79, -1.11, 12.97], [-5.79, 3.34, 13.76], [-3.86, 4.46, 14.55], [-5.79, 3.34, 16.12], [-3.86, 4.46, 16.91], [-5.79, -1.11, 17.7], [-3.88, 4.46, 19.27], [-5.85, -1.11, 20.07], [-5.81, 3.44, 20.94], [-5.94, -1.06, 22.95], [-5.77, 3.32, 23.31], [-3.7, 4.5, 23.79], [-13.51, 3.34, 6.62], [-11.58, -2.23, 7.44], [-13.51, -1.12, 8.25], [-11.58, -2.23, 9.83], [-13.51, -1.12, 10.61], [0.0, 0.0, 11.39], [0.0, 2.23, 12.97], [0.0, 0.0, 13.76], [-11.58, -2.23, 14.55], [0.0, 0.0, 16.12], [-11.58, -2.23, 16.91], [0.0, 2.23, 17.7], [-11.56, -2.22, 19.3], [-13.49, -1.1, 20.02], [-13.49, -3.31, 20.81], [0.0, 2.3, 22.38], [-0.02, 0.04, 23.14], [-11.89, -2.04, 24.27], [-1.93, 3.34, 6.62], [-13.51, 1.11, 7.44], [-1.92, 5.57, 8.25], [-0.0, 4.46, 9.83], [-1.93, 5.57, 10.61], [-1.93, 3.34, 11.39], [-1.93, 5.57, 12.97], [-1.93, 3.34, 13.76], [0.0, 4.46, 14.55], [-1.93, 3.34, 16.12], [0.0, 4.46, 16.91], [-1.93, 5.57, 17.7], [-13.49, 1.12, 19.28], [-1.94, 5.58, 20.02], [-1.93, 3.33, 20.77], [-1.84, 5.57, 22.33], [-1.93, 3.34, 23.06], [-0.09, 4.48, 24.23], [-7.87, 3.42, 39.5], [-10.43, 3.64, 38.29], [-8.7, -0.99, 38.29], [-9.56, 1.33, 37.22], [-9.56, -2.02, 35.94], [-12.09, -1.81, 34.76], [-10.4, 0.29, 34.77], [-7.86, 0.08, 33.57], [-7.86, 3.42, 32.36], [-10.38, 3.63, 31.13], [-8.72, -0.96, 31.19], [-9.54, 1.33, 29.93], [-9.53, -2.05, 28.68], [-8.7, 2.35, 27.49], [-7.06, 4.49, 27.58], [-7.81, 0.06, 26.27], [-1.11, 5.09, 39.5], [-3.67, 5.32, 38.29], [-1.94, 0.68, 38.29], [-2.8, 3.0, 37.22], [-2.8, -0.34, 35.94], [-5.33, -0.13, 34.76], [-3.64, 1.96, 34.77], [-1.11, 1.75, 33.57], [-1.11, 5.09, 32.36], [-3.66, 5.32, 31.16], [-1.95, 0.7, 31.18], [-2.81, 3.0, 30.03], [-2.84, -0.33, 28.71], [-1.92, 4.03, 27.72], [-0.31, 6.16, 27.71], [-1.06, 1.79, 26.57], [-11.25, -0.76, 39.5], [-0.29, 2.81, 38.29], [-12.08, 1.52, 38.29], [-12.94, -2.85, 37.22], [-12.94, 0.49, 35.94], [-1.95, 4.05, 34.76], [-0.26, 6.14, 34.77], [-11.24, 2.59, 33.57], [-11.24, -0.76, 32.36], [-0.27, 2.81, 31.18], [-12.06, 1.53, 31.17], [-12.92, -2.85, 30.03], [-12.89, 0.49, 28.72], [-12.04, -1.83, 27.67], [-10.4, 0.28, 27.58], [-11.31, 2.57, 26.5], [-4.49, 0.91, 39.5], [-7.05, 1.14, 38.29], [-5.32, 3.19, 38.29], [-6.18, -1.18, 37.22], [-6.18, 2.17, 35.94], [-8.71, 2.37, 34.76], [-7.02, 4.47, 34.77], [-4.49, 4.26, 33.57], [-4.49, 0.91, 32.36], [-7.03, 1.12, 31.19], [-5.34, 3.21, 31.16], [-6.19, -1.17, 29.97], [-6.22, 2.19, 28.71], [-5.34, -0.11, 27.59], [-3.7, 2.0, 27.68], [-4.52, 4.25, 26.54]], "largest_force_eV_per_A": 0.024}, "run_times": ["structure search with the learned potential PET-MAD and D3 (190 atoms): 403 s on 16 vCPUs (AMD EPYC).", "r²SCAN+rVV10 potentials and edges of a bulk crystal in our DFT code (3 atoms): 9 s on 16 vCPUs (AMD EPYC).", "HSE06 band edges of a bulk crystal in our DFT code (3 atoms): 6 s on 16 vCPUs (Intel Xeon).", "r²SCAN+rVV10 relaxation of a slab in our DFT code, 3 runs (64 to 190 atoms): 109 to 1,901 s each on 16 vCPUs (Intel Xeon).", "r²SCAN+rVV10 single point of a slab in our DFT code (190 atoms): 612 s on 60 vCPUs (Intel Xeon).", "r²SCAN+rVV10 single point of a slab in our DFT code, 2 runs (64 to 126 atoms): 336 to 440 s each on 16 vCPUs (Intel Xeon)."]}